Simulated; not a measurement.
{"material": "P2₁/c XeF₄(10-2) on Cc BiScO₃(010)", "family": "junctions of semiconductors and insulators", "design": {"substrate": "BiScO3", "film": "XeF4", "fit": 1}, "method": "One abrupt interface between two stoichiometric slabs in vacuum, at 0 K, with the film strained to the substrate. Indices are on the axes of each space group's standard setting. Each crystal was relaxed beforehand in r²SCAN+rVV10 in VASP. The learned potential PET-MAD ranked its faces and endings, and with D3 chose the arrangement, and but for magnetic metals and some other magnets set the film's thinning and inner displacements and each slab's far face, which DFT holds as they are. r²SCAN+rVV10 in our DFT code (PAW, 480 eV, dipole correction) relaxed up to 6 Å on each side of the interface, and the same atoms of each slab alone, for up to three pairs of endings. The values are those of the pair with the highest work of separation less the cost of its two cuts, which is the potential's less what the bare slabs gain in DFT. That pair's bare substrate is then looked up in a table, made once beforehand, of the slabs that this library's calculations relaxed for the same cut of that face. The lowest in the same cell and on the same k-mesh is taken, unless one on another mesh, or in a smaller cell that tiles this one, is clearly lower. Any with more paired anions is passed over. The table's slab is run as it stands, in this cell and on this k-mesh, and here it's 0.11 J/m² lower than the search's own. So the work of separation, the substrate's bare levels and the dipole are that slab's. The bare film is the search's own, and may not be its lowest. The field that carries the joined cell's band edges to the interface is still fitted with the search's own slab. Band edges are those of the unstrained bulk crystals in HSE06, plus any spin–orbit shift, lined up by the atoms' potentials in each slab's middle, and followed to the interface along any field there. The spin–orbit shifts of BiScO₃ are HSE06's own, on that build. They're how far the whole zone's edges move, against the mean potential, when the coupling is turned on. The spin–orbit shifts of XeF₄ are from r²SCAN in VASP.", "check_against_measurements": {"summary": "The valence offsets were compared with published measurements on 103 pairs, whatever face was measured, and the conduction offsets on 40, many of them derived from measured gaps. They were 0.91 and 0.93 eV off (root mean square). Half of the valence offsets were within 0.38 eV, but 19 missed by over 1 eV, and the worst by 3.9 eV. Sorted afterwards, those with a face that is said to be made neutral by a partly filled plane, or with a warning of a field, did no better than predicting no change, and those with a gap of over 6 eV were about 1.2 eV off. The work and the dipole are unchecked. About a fifth of the library was added after this comparison: most of its magnets, ordered alloys and semimetals, every crystal of over 24 atoms, and those with Pr, Nd or a noble gas.", "properties": {"valence offset": {"bar": "missed, with a mean error in a change of 0.92 eV, against a bar of 0.35 and 1.76 for predicting no change", "least_change_taken_as_resolved": "0.95 eV"}, "conduction offset": {"bar": "missed, with a mean error in a change of 0.70 eV, against a bar of 0.35 and 1.42 for predicting no change", "least_change_taken_as_resolved": "0.95 eV"}}}, "warnings": ["Nothing tests how far the two crystals would react in time, or whether this interface could be grown. Other faces, endings or oxygen contents can give very different values."], "caution": "Some of these results are doubtful; see the notes after them.", "substrate": {"formula": "BiScO3", "space_group": "Cc", "lattice_lengths_A": [9.855, 5.791, 10.05], "face": "(010)", "cells_in_the_ending": 1, "outer_planes_before_relaxing": "O₄, Bi₂O₂ at 0.9 Å, Sc₄ at 1.3 Å, Bi₂O₂ at 1.7 Å", "on_the_relaxed_bare_face": "each element's outermost atom lies at a depth of 0.0 Å for Bi, 0.4 Å for O and 1.5 Å for Sc", "hse06_gap_eV": 3.52, "r2scan_rvv10_gap_without_spin_orbit_coupling_eV": 3.1, "spin_orbit_coupling_included": true, "bare_ionisation_energy_eV": 6.45, "bare_electron_affinity_eV": 2.93}, "film": {"formula": "XeF4", "space_group": "P2_1/c", "lattice_lengths_A": [4.811, 5.646, 6.76], "face": "(10-2)", "cells_in_the_ending": 1, "outer_planes_before_relaxing": "F₂, F₂ at 1.4 Å, Xe₂ at 1.9 Å, F₂ at 2.3 Å", "on_the_relaxed_bare_face": "each element's outermost atom lies at a depth of 0.0 Å for F and 1.9 Å for Xe", "note": "The lattice lengths are the unstrained crystal's, and the bare levels the strained film's.", "hse06_gap_eV": 4.64, "r2scan_rvv10_gap_without_spin_orbit_coupling_eV": 3.49, "spin_orbit_coupling_included": true, "bare_ionisation_energy_eV": 9.92, "bare_electron_affinity_eV": 5.28}, "fit": "2 cells of XeF₄(10-2) on 1 of BiScO₃(010), with [2-11] along [100], in 94.0 Å² and 260 atoms; the film is strained by +3.4% and −1.6% in the plane and −1.1% along its normal", "values": {"valence_offset_eV": -1.23, "conduction_offset_eV": -0.12, "work_of_separation_J_per_m2": 1.23, "shortest_distance_across_A": 1.95, "interface_dipole_eV": 2.23, "alignment": "between types I and II, as the two conduction edges are nearly level"}, "standard_errors": {}, "definitions": {"valence_offset_eV": "The film's valence edge less the substrate's.", "conduction_offset_eV": "The film's conduction edge less the substrate's.", "work_of_separation_J_per_m2": "The energy to part the interface into two relaxed slabs, with the film still strained.", "shortest_distance_across_A": "The shortest distance between an atom of the substrate and one of the film.", "interface_dipole_eV": "How far joining raises the film's levels against the substrate's, from where a common vacuum level puts them."}, "search": ["the learned potential PET-MAD, with D3's dispersion, relaxed 32 placings, and has a work of separation of 1.59 J/m² for this one, against its own bare slabs", "BiScO₃ ends, before relaxing and in one cell of its face, in O₄, Bi₂O₂ at 0.9 Å, Sc₄ at 1.3 Å, Bi₂O₂ at 1.7 Å", "XeF₄ ends, before relaxing and in one cell of its face, in F₂, F₂ at 1.4 Å, Xe₂ at 1.9 Å, F₂ at 2.3 Å"], "other_endings": [], "bonding": "shortest distance across 1.95 Å (Xe–O, the film's atom first); contacts within 1.17 times their covalent radii and 0.7 Å of both atoms' shortest: Xe–O 2.1 per nm² at 1.95–1.99 Å, F–Sc 4.3 per nm² at 1.97–2.20 Å, F–Bi 2.1 per nm² at 2.10–2.30 Å", "structure": {"cell_A": [[9.855, 0.0, 0.0], [3.164, 9.539, 0.0], [0.0, 0.0, 56.0]], "symbols": "O O O O O O Bi Bi Sc Sc Sc Sc Bi Bi O O O O O O O O O O O O Bi Bi Sc Sc Sc Sc Bi Bi O O O O O O O O O O O O Bi Bi Sc Sc Sc Sc Bi Bi O O O O O O O O O O O O Bi Bi Sc Sc Sc Sc Bi Bi O O O O O O O O O O O O Bi Bi Sc Sc Sc Sc Bi Bi O O O O O O O O O O O O Bi Bi Sc Sc Sc Sc Bi Bi O O O O O O O O O O O O Bi Bi Sc Sc Sc Sc Bi Bi O O O O O O F F F F Xe Xe F F F F F F F F Xe Xe F F F F F F F F Xe Xe F F F F F F F F Xe Xe F F F F F F F F Xe Xe F F F F F F F F Xe Xe F F F F F F F F Xe Xe F F F F F F F F Xe Xe F F F F F F F F Xe Xe F F F F F F F F Xe Xe F F F F F F F F Xe Xe F F F F F F F F Xe Xe F F F F", "substrate_atoms": 140, "positions_from_the_learned_potential_A": [[7.74, 7.41, 7.53], [2.59, 7.51, 7.58], [5.26, 9.18, 7.89], [6.7, 0.19, 7.86], [3.4, 2.34, 8.32], [6.53, 4.52, 8.58], [7.87, 9.28, 8.38], [4.43, 7.35, 8.42], [4.74, 3.57, 9.04], [7.9, 6.06, 8.9], [1.8, 1.29, 8.97], [11.24, 8.62, 8.72], [7.83, 2.64, 9.12], [11.28, 4.93, 9.24], [9.55, 0.69, 9.22], [10.02, 6.95, 9.31], [3.65, 4.88, 10.05], [9.03, 4.47, 9.72], [5.85, 2.31, 10.12], [1.3, 2.96, 10.23], [3.16, 7.68, 10.31], [7.55, 7.34, 10.47], [10.59, 9.2, 10.73], [2.15, 0.26, 10.69], [8.32, 2.32, 11.28], [11.11, 5.44, 11.36], [9.8, 0.09, 11.28], [9.66, 7.33, 11.43], [9.81, 3.66, 11.69], [3.26, 6.06, 11.73], [6.54, 1.27, 11.78], [6.41, 8.46, 11.81], [3.12, 2.5, 12.06], [6.53, 4.78, 12.15], [4.63, 0.48, 12.17], [5.16, 6.8, 12.2], [8.57, 4.82, 12.96], [3.68, 4.45, 12.98], [1.12, 2.53, 12.99], [6.08, 2.87, 13.04], [7.66, 7.64, 13.37], [2.7, 7.3, 13.41], [5.27, 9.22, 13.43], [6.99, 0.05, 13.45], [3.53, 2.05, 14.25], [6.17, 5.29, 14.26], [4.95, 0.03, 14.3], [4.72, 7.3, 14.32], [4.84, 3.66, 14.62], [8.11, 6.05, 14.64], [1.6, 1.28, 14.66], [11.35, 8.43, 14.68], [8.06, 2.53, 14.99], [1.6, 4.8, 15.0], [9.52, 0.52, 15.05], [10.04, 6.82, 15.05], [3.64, 4.82, 15.86], [8.61, 4.45, 15.88], [6.05, 2.53, 15.89], [1.15, 2.87, 15.93], [2.73, 7.64, 16.27], [7.63, 7.3, 16.31], [10.19, 9.22, 16.32], [2.06, 0.05, 16.34], [8.46, 2.05, 17.15], [11.1, 5.29, 17.15], [0.02, 0.03, 17.2], [9.65, 7.3, 17.21], [9.77, 3.66, 17.52], [3.18, 6.05, 17.54], [6.53, 1.28, 17.56], [6.43, 8.43, 17.58], [3.14, 2.53, 17.88], [6.53, 4.8, 17.9], [4.59, 0.52, 17.94], [5.11, 6.82, 17.95], [8.57, 4.82, 18.75], [3.68, 4.45, 18.77], [1.12, 2.53, 18.79], [6.08, 2.87, 18.83], [7.66, 7.64, 19.16], [2.7, 7.3, 19.21], [5.27, 9.22, 19.22], [6.99, 0.05, 19.24], [3.53, 2.05, 20.04], [6.17, 5.29, 20.05], [4.95, 0.03, 20.09], [4.72, 7.3, 20.11], [4.84, 3.66, 20.41], [8.11, 6.05, 20.43], [1.6, 1.28, 20.45], [11.35, 8.43, 20.47], [8.06, 2.53, 20.78], [1.6, 4.8, 20.79], [9.52, 0.52, 20.84], [10.04, 6.82, 20.84], [3.64, 4.82, 21.65], [8.61, 4.45, 21.67], [6.05, 2.53, 21.68], [1.15, 2.87, 21.72], [2.73, 7.63, 22.01], [7.63, 7.47, 21.91], [10.09, 9.28, 22.02], [5.2, 9.48, 22.07], [8.41, 2.03, 22.92], [11.07, 5.25, 22.93], [0.06, 0.03, 23.05], [9.6, 7.39, 23.03], [9.83, 3.56, 23.32], [3.1, 6.09, 23.35], [6.44, 1.28, 23.32], [6.47, 8.43, 23.37], [3.32, 2.52, 23.7], [6.68, 4.95, 23.72], [4.47, 0.57, 23.59], [5.1, 6.68, 23.71], [8.65, 4.32, 24.86], [3.28, 4.71, 25.04], [1.18, 2.18, 24.28], [5.61, 3.04, 24.31], [7.73, 7.1, 24.46], [2.81, 7.59, 24.78], [5.34, 9.09, 25.04], [10.0, 9.49, 24.9], [3.48, 2.09, 25.84], [6.27, 5.19, 25.85], [5.1, 0.35, 26.31], [4.73, 7.24, 25.9], [4.95, 3.62, 26.22], [8.27, 6.11, 26.16], [1.49, 1.29, 26.1], [11.34, 8.45, 26.12], [8.48, 2.62, 26.63], [1.76, 5.03, 26.71], [9.36, 0.67, 26.2], [10.23, 6.6, 25.95], [3.99, 4.63, 27.8], [8.52, 4.85, 27.85], [6.11, 2.15, 26.96], [10.67, 3.06, 26.92], [8.09, 4.12, 48.41], [9.55, 8.88, 48.47], [8.32, 6.88, 46.94], [5.72, 3.56, 46.99], [7.62, 3.82, 46.53], [2.65, 3.87, 46.57], [6.86, 0.84, 46.2], [9.53, 4.1, 46.06], [10.87, 6.42, 45.1], [6.07, 6.17, 45.11], [7.23, 3.48, 44.62], [2.25, 3.67, 44.64], [4.74, 4.28, 43.56], [8.62, 5.75, 43.61], [10.52, 6.02, 43.18], [8.94, 1.25, 43.19], [9.8, 2.99, 42.82], [5.93, 1.53, 42.77], [7.28, 3.8, 41.73], [9.02, 8.35, 41.74], [10.18, 5.62, 41.28], [8.44, 1.07, 41.28], [7.65, 6.35, 40.31], [4.95, 3.17, 40.33], [6.86, 3.34, 39.86], [1.93, 3.34, 39.87], [2.72, 5.08, 39.41], [8.78, 3.5, 39.4], [10.04, 5.82, 38.45], [5.28, 5.61, 38.45], [6.43, 2.88, 37.99], [1.35, 3.1, 37.99], [10.42, 8.38, 37.02], [7.72, 5.19, 37.04], [9.63, 5.37, 36.57], [8.04, 0.59, 36.58], [8.83, 2.34, 36.12], [11.55, 5.53, 36.11], [6.3, 3.08, 35.16], [8.05, 7.64, 35.16], [9.2, 4.91, 34.7], [7.47, 0.36, 34.71], [6.77, 5.65, 33.66], [10.56, 7.11, 33.74], [5.9, 2.69, 33.27], [1.03, 2.73, 33.25], [1.94, 4.44, 32.85], [7.78, 2.94, 32.72], [9.35, 5.41, 31.68], [4.52, 5.24, 31.68], [5.43, 2.29, 31.36], [10.42, 2.57, 31.3], [9.57, 8.51, 30.31], [7.16, 4.53, 30.24], [8.99, 5.11, 29.72], [7.68, 0.49, 30.02], [8.73, 2.01, 28.87], [10.92, 5.63, 29.15], [7.45, 7.62, 27.18], [2.68, 7.44, 27.46], [4.74, 8.89, 48.41], [3.04, 4.11, 48.47], [1.82, 2.11, 46.94], [12.23, 8.33, 46.99], [4.28, 8.59, 46.53], [9.16, 8.64, 46.57], [3.52, 5.61, 46.2], [6.18, 8.86, 46.06], [4.36, 1.65, 45.1], [9.41, 1.4, 45.11], [3.88, 8.25, 44.62], [8.76, 8.44, 44.64], [11.25, 9.05, 43.56], [2.11, 0.98, 43.61], [4.01, 1.25, 43.18], [5.59, 6.02, 43.19], [6.46, 7.76, 42.82], [2.58, 6.3, 42.77], [3.93, 8.57, 41.73], [2.51, 3.58, 41.74], [3.67, 0.85, 41.28], [5.1, 5.84, 41.28], [1.14, 1.58, 40.31], [11.46, 7.94, 40.33], [3.52, 8.11, 39.86], [8.44, 8.11, 39.87], [6.07, 0.31, 39.41], [5.43, 8.27, 39.4], [3.53, 1.05, 38.45], [8.63, 0.84, 38.45], [3.09, 7.65, 37.99], [7.86, 7.87, 37.99], [3.91, 3.61, 37.02], [1.21, 0.43, 37.04], [3.12, 0.6, 36.57], [4.7, 5.36, 36.58], [5.49, 7.11, 36.12], [5.04, 0.76, 36.11], [2.96, 7.85, 35.16], [1.54, 2.87, 35.16], [2.69, 0.14, 34.7], [4.12, 5.13, 34.71], [10.02, 0.97, 33.58], [4.01, 2.42, 33.75], [2.6, 7.48, 33.25], [7.53, 7.43, 33.28], [8.28, 9.21, 32.91], [4.5, 7.81, 32.86], [2.68, 0.45, 31.82], [7.66, 0.14, 32.04], [12.13, 7.14, 31.32], [7.13, 7.32, 31.31], [3.12, 3.43, 30.14], [4.03, 9.32, 30.15], [2.77, 0.34, 29.88], [4.24, 5.02, 29.7], [5.32, 6.63, 29.19], [4.42, 0.85, 28.75], [2.07, 0.11, 27.72], [10.04, 9.0, 27.56]], "relaxed_positions_A": [[7.74, 7.41, 7.53], [2.59, 7.51, 7.58], [5.26, 9.18, 7.89], [6.7, 0.19, 7.86], [3.4, 2.34, 8.32], [6.53, 4.52, 8.58], [7.87, 9.28, 8.38], [4.43, 7.35, 8.42], [4.74, 3.57, 9.04], [7.9, 6.06, 8.9], [1.8, 1.29, 8.97], [11.24, 8.62, 8.72], [7.83, 2.64, 9.12], [11.28, 4.93, 9.24], [9.55, 0.69, 9.22], [10.02, 6.95, 9.31], [3.65, 4.88, 10.05], [9.03, 4.47, 9.72], [5.85, 2.31, 10.12], [1.3, 2.96, 10.23], [3.16, 7.68, 10.31], [7.55, 7.34, 10.47], [10.59, 9.2, 10.73], [2.15, 0.26, 10.69], [8.32, 2.32, 11.28], [11.11, 5.44, 11.36], [9.8, 0.09, 11.28], [9.66, 7.33, 11.43], [9.81, 3.66, 11.69], [3.26, 6.06, 11.73], [6.54, 1.27, 11.78], [6.41, 8.46, 11.81], [3.12, 2.5, 12.06], [6.53, 4.78, 12.15], [4.63, 0.48, 12.17], [5.16, 6.8, 12.2], [8.57, 4.82, 12.96], [3.68, 4.45, 12.98], [1.12, 2.53, 12.99], [6.08, 2.87, 13.04], [7.66, 7.64, 13.37], [2.7, 7.3, 13.41], [5.27, 9.22, 13.43], [6.99, 0.05, 13.45], [3.53, 2.05, 14.25], [6.17, 5.29, 14.26], [4.95, 0.03, 14.3], [4.72, 7.3, 14.32], [4.84, 3.66, 14.62], [8.11, 6.05, 14.64], [1.6, 1.28, 14.66], [11.35, 8.43, 14.68], [8.06, 2.53, 14.99], [1.6, 4.8, 15.0], [9.52, 0.52, 15.05], [10.04, 6.82, 15.05], [3.64, 4.82, 15.86], [8.61, 4.45, 15.88], [6.05, 2.53, 15.89], [1.15, 2.87, 15.93], [2.73, 7.64, 16.27], [7.63, 7.3, 16.31], [10.19, 9.22, 16.32], [2.06, 0.05, 16.34], [8.46, 2.05, 17.15], [11.1, 5.29, 17.15], [0.02, 0.03, 17.2], [9.65, 7.3, 17.21], [9.77, 3.66, 17.52], [3.18, 6.05, 17.54], [6.53, 1.28, 17.56], [6.43, 8.43, 17.58], [3.14, 2.53, 17.88], [6.53, 4.8, 17.9], [4.59, 0.52, 17.94], [5.11, 6.82, 17.95], [8.57, 4.82, 18.75], [3.68, 4.45, 18.77], [1.12, 2.53, 18.79], [6.08, 2.87, 18.83], [7.66, 7.64, 19.16], [2.7, 7.3, 19.21], [5.27, 9.22, 19.22], [6.99, 0.05, 19.24], [3.53, 2.05, 20.04], [6.17, 5.29, 20.05], [4.95, 0.03, 20.09], [4.72, 7.3, 20.11], [4.84, 3.66, 20.41], [8.11, 6.05, 20.43], [1.6, 1.28, 20.45], [11.35, 8.43, 20.47], [8.06, 2.53, 20.78], [1.6, 4.8, 20.79], [9.52, 0.52, 20.84], [10.04, 6.82, 20.84], [3.64, 4.82, 21.65], [8.61, 4.45, 21.67], [6.05, 2.53, 21.68], [1.15, 2.87, 21.72], [2.67, 7.63, 22.07], [7.62, 7.34, 22.07], [10.1, 9.27, 22.05], [5.21, 9.52, 22.12], [8.4, 2.06, 22.94], [11.09, 5.23, 22.98], [0.02, 0.03, 23.01], [9.65, 7.38, 23.0], [9.83, 3.56, 23.31], [3.11, 6.08, 23.35], [6.47, 1.29, 23.31], [6.42, 8.43, 23.34], [3.32, 2.55, 23.7], [6.61, 4.86, 23.72], [4.46, 0.59, 23.68], [5.15, 6.68, 23.71], [8.62, 4.15, 25.05], [3.42, 4.79, 25.04], [1.18, 2.22, 24.31], [5.59, 3.07, 24.28], [7.76, 7.54, 24.82], [2.81, 7.59, 24.82], [5.35, 9.12, 25.11], [10.01, 9.43, 24.83], [3.47, 2.16, 25.87], [6.28, 5.27, 25.81], [4.96, -0.1, 25.95], [4.72, 7.19, 25.88], [5.0, 3.62, 26.24], [8.22, 6.11, 26.26], [1.54, 1.33, 26.05], [11.32, 8.47, 26.14], [8.55, 2.7, 26.75], [1.81, 5.09, 26.73], [9.27, 0.79, 26.19], [10.2, 6.53, 26.0], [4.04, 4.56, 27.84], [8.42, 4.7, 27.86], [6.55, 2.45, 26.84], [10.58, 3.08, 26.97], [8.25, 4.13, 48.36], [9.71, 8.89, 48.43], [8.49, 6.89, 46.89], [5.88, 3.57, 46.94], [7.79, 3.83, 46.48], [2.81, 3.88, 46.52], [7.02, 0.85, 46.15], [9.69, 4.1, 46.01], [11.03, 6.42, 45.06], [6.23, 6.18, 45.07], [7.39, 3.49, 44.57], [2.41, 3.68, 44.6], [4.9, 4.29, 43.52], [8.78, 5.76, 43.56], [10.69, 6.03, 43.14], [9.1, 1.26, 43.14], [9.96, 3.0, 42.77], [6.09, 1.54, 42.72], [7.44, 3.8, 41.69], [9.19, 8.36, 41.69], [10.34, 5.63, 41.23], [8.6, 1.08, 41.23], [7.82, 6.36, 40.26], [5.11, 3.18, 40.28], [7.02, 3.35, 39.81], [2.09, 3.35, 39.82], [2.88, 5.09, 39.36], [8.94, 3.51, 39.35], [10.21, 5.83, 38.4], [5.44, 5.62, 38.4], [6.6, 2.89, 37.94], [1.52, 3.11, 37.95], [10.58, 8.39, 36.98], [7.88, 5.2, 37.0], [9.79, 5.38, 36.53], [8.2, 0.6, 36.53], [8.99, 2.35, 36.07], [11.71, 5.54, 36.06], [6.46, 3.09, 35.11], [8.21, 7.65, 35.12], [9.36, 4.92, 34.66], [7.63, 0.37, 34.66], [6.95, 5.67, 33.59], [10.74, 7.07, 33.75], [6.03, 2.71, 33.24], [1.15, 2.68, 33.25], [2.0, 4.38, 32.81], [7.91, 2.93, 32.7], [9.33, 5.31, 31.66], [4.57, 5.19, 31.72], [5.5, 2.38, 31.37], [10.49, 2.43, 31.34], [9.56, 8.19, 30.4], [7.17, 4.47, 30.3], [8.95, 5.01, 29.75], [7.67, 0.38, 30.15], [8.69, 2.06, 28.75], [10.84, 5.51, 29.06], [7.44, 7.49, 27.43], [2.62, 7.37, 27.45], [4.9, 8.9, 48.36], [3.2, 4.12, 48.43], [1.98, 2.12, 46.89], [12.39, 8.34, 46.94], [4.44, 8.6, 46.48], [9.32, 8.65, 46.52], [3.68, 5.62, 46.15], [6.34, 8.87, 46.01], [4.52, 1.66, 45.06], [9.57, 1.41, 45.07], [4.05, 8.26, 44.57], [8.92, 8.44, 44.6], [11.41, 9.06, 43.52], [2.27, 0.99, 43.56], [4.18, 1.26, 43.14], [5.75, 6.03, 43.14], [6.62, 7.77, 42.77], [2.75, 6.31, 42.72], [4.09, 8.57, 41.69], [2.68, 3.59, 41.69], [3.83, 0.86, 41.23], [5.26, 5.85, 41.23], [1.31, 1.59, 40.26], [11.62, 7.95, 40.28], [3.68, 8.12, 39.81], [8.6, 8.12, 39.82], [6.23, 0.32, 39.36], [5.6, 8.28, 39.35], [3.7, 1.06, 38.4], [8.79, 0.85, 38.4], [3.25, 7.66, 37.94], [8.03, 7.88, 37.95], [4.07, 3.62, 36.98], [1.37, 0.43, 37.0], [3.28, 0.61, 36.53], [4.86, 5.37, 36.53], [5.65, 7.12, 36.07], [5.2, 0.77, 36.06], [3.12, 7.86, 35.11], [1.7, 2.88, 35.12], [2.85, 0.15, 34.66], [4.28, 5.14, 34.66], [10.16, 0.96, 33.66], [4.16, 2.48, 33.77], [2.73, 7.45, 33.23], [7.64, 7.48, 33.25], [8.26, 9.31, 33.0], [4.61, 7.84, 32.81], [3.1, 0.62, 31.58], [7.57, -0.17, 32.18], [12.23, 7.03, 31.33], [7.03, 7.35, 31.37], [3.08, 3.34, 30.1], [4.08, 9.16, 30.36], [2.62, 0.3, 29.78], [4.27, 4.9, 29.75], [5.35, 6.49, 29.24], [4.32, 0.94, 29.01], [2.0, 0.06, 27.78], [9.83, 8.89, 27.4]], "largest_force_eV_per_A": 0.246}, "notes_on_the_results": {"warnings": ["The joined cell has rearranged, moving an atom of F in XeF₄ by 3.5 Å, and another search could end elsewhere.", "The crystals have begun to react or mix, and the values include that. These atoms have lost at least half of their shortest bonds to their own crystal, and are bonded to the other: 3 F of XeF₄ (from Xe to Sc).", "Alone, the slab of BiScO₃ has rearranged, moving an atom of Bi by 1.7 Å. Its bare levels are that slab's, and the work is measured against it.", "The method joins the film to the table's slab again only where under 0.5 J/m² of work is left, so this joined cell is the search's own, and may not be the lowest. A lower one would have a higher work, and could have another line-up and dipole.", "The comparison with measurements had each search's own bare slabs and joined cell, so it doesn't test a work that is found this way.", "The comparison with measurements had no search of the whole zone, and took every spin–orbit shift from r²SCAN, so it doesn't test how the edges of BiScO₃ are found here."]}, "run_times": ["structure search with the learned potential PET-MAD and D3 (260 atoms): 1,055 s on 16 vCPUs (AMD EPYC).", "r²SCAN+rVV10 potentials and edges of a bulk crystal in our DFT code, 2 runs (10 to 20 atoms): 11 to 12 s each on 16 vCPUs (AMD EPYC).", "HSE06 band edges of a bulk crystal in our DFT code (20 atoms): 8 s on 60 vCPUs (AMD EPYC).", "HSE06 band edges of a bulk crystal in our DFT code (10 atoms): 10 s on 16 vCPUs (AMD EPYC).", "r²SCAN+rVV10 relaxation of a slab in our DFT code, 4 runs (120 to 260 atoms): 187 to 3,839 s each on 16 vCPUs (Intel Xeon).", "r²SCAN+rVV10 single point of a slab in our DFT code, 3 runs (120 to 260 atoms): 101 to 348 s each on 16 vCPUs (Intel Xeon).", "r²SCAN+rVV10 single point of the table's slab in our DFT code (140 atoms): 72 s on 16 vCPUs (AMD EPYC).", "HSE06 band edges of BiScO₃, at listed points and over the zone, in our DFT code (20 atoms): 48 s on 16 vCPUs (Intel Xeon).", "HSE06 band edges of BiScO₃ over the zone, without and with spin–orbit coupling, each started from r²SCAN, in our DFT code (20 atoms): 552 s on 16 vCPUs (Intel Xeon).", "HSE06 band edges of XeF₄, at listed points and over the zone, in our DFT code (10 atoms): 31 s on 16 vCPUs (Intel Xeon)."]}